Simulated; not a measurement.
{"formula": "ZnGaCr4Se8", "space_group": "F-43m", "property": "a calculation that gave no result", "of": {"calculation": "the Boltzmann equation for a magnet"}, "method": {"name": "An attempt at harmonic phonons and their coupling to each spin's electrons by linear response in PBEsol, without spin–orbit coupling, and then at the Boltzmann equation", "program": "dft"}, "notes": ["The remaining notes are on the crystal's structure and ground state.", "Without a U, r²SCAN can turn an insulating sulfide or selenide with moments into a metal, as r²SCAN did GaV₄S₈ in our tests, though most such metals had no gap in HSE06 either.", "r²SCAN can give a metal moments that are too large, or that the real one lacks, and can choose the wrong order."], "structure": {"cell": {"a": 10.603}, "sites": [["Zn", "4a", 0, 0, 0], ["Ga", "4c", 0.25, 0.25, 0.25], ["Cr", "16e", 0.6268, 0.6268, 0.6268], ["Se", "16e", 0.3846, 0.3846, 0.3846], ["Se", "16e", 0.8659, 0.8659, 0.8659]], "relaxed_in": "r²SCAN", "starting_structure": "a guess, made by putting other elements into another crystal's structure, and relaxing or resizing it with learned potentials"}, "ground_state": {"method": "r²SCAN", "program": "dft", "energy_above_hull_meV_per_atom": 18, "magnetic_order": "ferromagnetic"}, "notes_on_the_results": {"notes": ["No value is given. The calculation couldn't be completed. There were 2 runs, in which the phonons' mesh, the k-points and the Fermi surface's mesh stood for supercells of the following widths. At 15, 30 and 89 Å, the run couldn't be completed. At 18, 36 and 109 Å, the same happened. For the linear response, the crystal was first relaxed again in PBEsol, where its volume is 4.3% smaller. The moments within its atoms' spheres are 12% below the ground state's, and its net moment is 11.97 μB per formula unit, against the ground state's 12.74."]}, "run_times": {"this_calculation": ["PBEsol single point, 2 runs (14 atoms, spin-polarised): 13 s (3×3×3 k-mesh) and 43 s (7×7×7 k-mesh) on 4 vCPUs (Intel Xeon).", "PBEsol relaxation (14 atoms, 5×5×5 k-mesh, spin-polarised, 6 steps): 15 s on 16 vCPUs (Intel Xeon).", "PBEsol DFPT electron–phonon coupling with its ground state and Boltzmann resistivity, stopped by an error, 2 runs (14 atoms, spin-polarised): 11 min (4×4×4 k-mesh, 2×2×2 q-mesh) and 26 min (128 k-points, 16-point q-mesh) on 60 vCPUs (Intel Xeon).", "Together these used 37 vCPU-hours."]}}